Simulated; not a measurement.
{"formula": "Pt6AlGe", "space_group": "P4/mmm", "property": "plasma frequency and Fermi velocity", "method": {"name": "r²SCAN", "program": "The DFT code and BoltzTraP2 26.3.1", "known_error": "In our tests on 28 metals, its plasma frequencies missed the measured ones by 13% in the median and were mostly too high, most of all in the magnets Fe and FeSn, at 1.7 and 2.6 times the measured."}, "notes": ["BoltzTraP2 interpolated the bands from 168 irreducible k-points. The sums over the Fermi surface are at 300 K, without spin–orbit coupling. The plasma frequency is Drude's, unscreened. All electrons are taken to have one mean free path λ, which isn't calculated. Correlations that make electrons heavier are left out."], "structure": {"cell": {"a": 3.903, "c": 7.851}, "sites": [["Pt", "1a", 0, 0, 0], ["Pt", "1b", 0, 0, 0.5], ["Pt", "4i", 0, 0.5, 0.2451], ["Al", "1c", 0.5, 0.5, 0], ["Ge", "1d", 0.5, 0.5, 0.5]], "relaxed_in": "r²SCAN", "starting_structure": "a guess, made by putting other elements into another crystal's structure, and relaxing or resizing it with learned potentials"}, "values": {"plasma_frequency_eV": 3.02, "rms_fermi_velocity_1e5_m_per_s": 3.29, "resistivity_times_mean_free_path_1e-16_ohm_m2": 19.0, "lowest_plasma_frequency_eV": 2.96, "highest_plasma_frequency_eV": 3.04, "resistivity_times_mean_free_path_along_best_axis_1e-16_ohm_m2": 18.8, "resistivity_times_mean_free_path_along_worst_axis_1e-16_ohm_m2": 19.4}, "ground_state": {"method": "r²SCAN", "program": "dft", "energy_above_hull_meV_per_atom": 40, "magnetic_order": "none"}, "notes_on_the_results": {"notes": ["The plasma frequency is 3.04 eV in the ab plane and 2.96 along c, with a root mean square of 3.02. On their own k-mesh, these sums have 0.48 states per eV and atom at the Fermi level.", "The resistivity times λ is 18.8 × 10⁻¹⁶ Ω m² in the ab plane and 19.4 along c, with a harmonic mean of 19.0.", "The remaining notes are on the crystal's structure and ground state.", "Another structure of this formula, one built by analogy with a form of Pt₆GaGe, in space group I-42m, lies 30 meV per atom below the crystal."]}, "run_times": {"this_property": ["r²SCAN single point with band energies, 2 runs (8 atoms, 384 k-points): 16 s (bands at 72 k-points) and 31 s (bands at 168 k-points) on 4 vCPUs (Intel Xeon).", "r²SCAN single point with band energies (8 atoms, 384 k-points, bands at 320 k-points): 15 s on 16 vCPUs (Intel Xeon).", "BoltzTraP2, band interpolation and Boltzmann transport, 2 runs (8 atoms, 5 bands): 4 s (168 irreducible k-points) and 5 s (72 irreducible k-points) on 4 vCPUs (AMD EPYC).", "Together these used 7.7 vCPU-minutes."]}}